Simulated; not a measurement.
{"property": "local vibrational modes of a defect", "host": "zinc-blende GaP", "formula": "GaP", "defect": "Mg on a site of Ga paired with N on a site of P", "symbol": "Mg_Ga–N_P", "charge": "-1", "space_group_of_the_host": "F-43m", "series": ["Local modes of N on a site of P paired with another defect, in zinc-blende GaP", "Local modes of Mg_Ga–N_P in zinc-blende GaP, by charge", "Local modes of Mg_Ga–N_P(-1) across hosts"], "method": "Every value is calculated by DFT, and not measured, in the plane-wave PAW program VASP 6.6.1, and is in the meta-GGA r²SCAN unless it's under another method's name. The cell has 64 sites, on the lattice of r²SCAN in our DFT code, with a shifted 2×2×2 k-mesh, a cutoff of 500 eV and the PAW files Ga_d_GW, Mg, N_GW_new and P_GW. Its charge has a uniform background, and its forces no correction for that. Each run began with a rough one in PBEsol, from neutral atoms, whose mismatch in charge can set off a BRMIX warning there. The form and spin that it starts from were the lowest at this charge in HSE06, in a search of many sites, shapes and spins in our DFT code, on an earlier build, in which this charge is stable for some Fermi levels. That leaves out states whose carrier spreads into the host's bands. Such a search misses a lower form in about 4% of cases. r²SCAN relaxed that start, and moved each light atom (N#2 and Mg#1) by ±0.02 Å along three axes. The other force constants began as the perfect supercell's in r²SCAN, with guessed springs for new bonds. Those that a local mode needs were then calculated, by further moves along it, until at least 95% of it lay along calculated moves. That analysis is by our own code. To compare methods, r²SCAN, the screened hybrid HSE06 and the GGAs PBEsol and RPBE were each set to relax the defect in a cell of 64 sites with one k-point, and to move it there along the highest of those modes, up to three (only the highest of a degenerate set), allowing for a small change in their shape. All keep that one lattice. Each method's own would change its values. There is no dispersion term, spin–orbit coupling, temperature or zero-point expansion of the lattice.", "lab_check": "For modes of heavier atoms, r²SCAN passed a check against 45 measured lines in semiconductors, with none in an oxide. It found no mode for one. Its harmonic values of the rest were 2.0% off on average and 9% at worst, and its changes between defects in one host were 8% off, with the right sign in 269 of the 270 that were over 3%. HSE06 was about 2% off, and PBEsol and RPBE 3 to 4% too low. Over both H and heavier atoms, 45 isotope shifts were 4.6% off. Most of the measured lines were read in abstracts, reviews and tables, and no mode in a gap of the host's bands was among them.", "known_error": "No larger cell was tried in this host. In silicon, a cell of this size with this k-mesh mostly gave wavenumbers up to 3% lower than one of 216 sites, and another structure for H beside Pt or Ag. Harder PAW files at 950 eV changed 115 defects' modes by 0.5% on average and 7% at most. Moving every atom changed three defects' by at most 0.2%. A mode near a band's edge can count as local in one cell and not in another, and one can be missed if it's weakly localised, above all in a gap, or if it lies mostly on a displaced neighbour. Under 1,000 cm⁻¹ HSE06's values, which come from its forces, are now and then rough. ", "definitions": "A local mode here lies outside the perfect crystal's phonon bands (over 1% above their top, or in a gap and 2.5% clear of them), and has at least 30% of its kinetic energy on the light atoms and their neighbours. The defect's other atoms may have modes of their own, which are given apart, and only where they were calculated and lie over 2% above the bands. The point group is that of the atoms within about 3 Å of the defect, to 0.05 Å. Modes that it makes degenerate are given as one, at their mean, since the cell's shape and its k-points can split them, and can lower the point group too. Wavenumbers are harmonic unless they're called anharmonic, and are for each element's commonest isotope. Whether a mode shows in infrared absorption or Raman scattering isn't calculated. A light atom's force constants and own wavenumbers are with every other atom held, along its three principal axes, and aren't lines of a spectrum. Its quartiles are those of the wavenumbers among which its kinetic energy along that axis is shared once all atoms move. Inside the host's bands these are rough, since they rest mostly on the perfect crystal's force constants, and are no sharp lines. A small v is a vacancy.", "structure_in_r²SCAN": {"shape": "One Mg lies 0.42 Å from a 4-fold site of Ga, with 1 N at 2.11 Å and 3 P at 2.53 Å. One N lies on a 4-fold site of P, with 3 Ga at 2.01 Å and 1 Mg at 2.11 Å. Those two atoms are 2.11 Å apart.", "point_group": "C3v", "atoms_Å": {"Mg#1": "0.000 0.000 0.000", "N#2": "-1.221 -1.220 1.221", "Ga#3": "0.026 -2.338 2.338", "Ga#4": "-2.339 -2.338 -0.026", "Ga#5": "-2.338 0.026 2.338", "P#6": "1.599 1.599 1.127", "P#7": "-1.127 1.599 -1.599", "P#8": "1.599 -1.127 -1.598"}, "largest_force_left_eV/Å": 0.005}, "electrons_in_r²SCAN": {"net_spin_μB": 0, "least_gap_within_one_spin_at_the_k_point_eV": 1.99, "energies_of_other_net_spins_above_it_unrelaxed_with_64_sites_and_one_k_point_eV": {"2 μB": 2.12}}, "top_of_the_host's_phonon_bands_in_r²SCAN": "398 cm⁻¹, from the force constants of a perfect cell of 216 sites. Those lack the long-range field of the longest longitudinal optical waves, which may lie higher, or in a gap. Without that field a gap among the optical bands can also close, and a mode in it then isn't listed.", "local_modes": [{"r²SCAN_wavenumber_cm⁻¹": 519, "degeneracy": 2, "split_in_this_cell_into_cm⁻¹": [519, 519], "lies": "31% above the host's phonon bands", "shares_of_its_kinetic_energy": {"N#2": 0.92}, "isotopes_in_r²SCAN": [{"change": "¹⁵N in place of ¹⁴N at N#2", "wavenumber_cm⁻¹": 503, "shift_cm⁻¹": -16.1}], "by_method_with_64_sites_and_one_k_point_cm⁻¹": {"r²SCAN": 524, "HSE06": 531, "PBEsol": 507, "RPBE": 506}, "methods'_range_as_%_of_their_mean": 4.7}, {"r²SCAN_wavenumber_cm⁻¹": 500, "degeneracy": 1, "lies": "26% above the host's phonon bands", "motion": "It mainly stretches Mg#1–N#2.", "shares_of_its_kinetic_energy": {"N#2": 0.81, "Mg#1": 0.14}, "moves_for_a_longest_of_1": {"Mg#1": "0.18 0.18 -0.18", "N#2": "-0.58 -0.57 0.58"}, "changes_of_bonds_with_those_moves": {"N#2–Ga#4": -0.3, "N#2–Ga#5": -0.32, "N#2–Ga#3": -0.31, "Mg#1–N#2": 1.32, "Mg#1–P#8": -0.17, "Mg#1–P#7": -0.17, "Mg#1–P#6": -0.17}, "direction_of_N#2's_move": "1° from a ⟨111⟩ direction", "isotopes_in_r²SCAN": [{"change": "¹⁵N in place of ¹⁴N at N#2", "wavenumber_cm⁻¹": 486, "shift_cm⁻¹": -13.6}, {"change": "²⁶Mg in place of ²⁴Mg at Mg#1", "wavenumber_cm⁻¹": 497, "shift_cm⁻¹": -2.6}], "by_method_with_64_sites_and_one_k_point_cm⁻¹": {"r²SCAN": 507, "HSE06": 503, "PBEsol": 488, "RPBE": 509}, "methods'_range_as_%_of_their_mean": 4.1}, {"r²SCAN_wavenumber_cm⁻¹": 274, "degeneracy": 1, "lies": "in the gap between the host's phonon bands, from 255 to 329 cm⁻¹", "shares_of_its_kinetic_energy": {"Mg#1": 0.27, "Ga#3": 0.07, "Ga#5": 0.07, "Ga#4": 0.07, "P#7": 0.05, "P#8": 0.05, "P#6": 0.05}, "moves_for_a_longest_of_1": {"Mg#1": "0.56 0.58 -0.59", "N#2": "0.20 0.20 -0.20", "Ga#3": "0.11 -0.20 0.20", "Ga#4": "-0.19 -0.19 -0.12", "Ga#5": "-0.19 0.12 0.19", "P#6": "0.23 0.23 0.17", "P#7": "-0.17 0.24 -0.24", "P#8": "0.24 -0.17 -0.23"}, "changes_of_bonds_with_those_moves": {"N#2–Ga#4": 0.38, "N#2–Ga#5": 0.39, "N#2–Ga#3": 0.39, "Mg#1–N#2": 0.65, "Mg#1–P#8": -0.1, "Mg#1–P#7": -0.11}, "direction_of_Mg#1's_move": "1° from a ⟨111⟩ direction", "isotopes_in_r²SCAN": [{"change": "²⁶Mg in place of ²⁴Mg at Mg#1", "wavenumber_cm⁻¹": 271, "shift_cm⁻¹": -3.0}], "by_method_with_64_sites_and_one_k_point_cm⁻¹": {"r²SCAN": 273, "HSE06": 275, "PBEsol": 264, "RPBE": 269}, "methods'_range_as_%_of_their_mean": 4.1}], "light_atoms_in_r²SCAN": [{"atom": "N#2", "neighbours_Å": {"Ga#4": 2.013, "Ga#5": 2.013, "Ga#3": 2.013, "Mg#1": 2.114}, "principal_axes": [{"axis": "0.37 -0.82 -0.44", "force_constant_eV/Å²": 13.0, "own_wavenumber_cm⁻¹": 502, "quartiles_cm⁻¹": [520, 520, 520]}, {"axis": "0.73 -0.04 0.69", "force_constant_eV/Å²": 12.9, "own_wavenumber_cm⁻¹": 501, "quartiles_cm⁻¹": [520, 520, 520]}, {"axis": "-0.58 -0.57 0.58", "force_constant_eV/Å²": 11.1, "own_wavenumber_cm⁻¹": 465, "quartiles_cm⁻¹": [500, 500, 500]}]}, {"atom": "Mg#1", "neighbours_Å": {"N#2": 2.114, "P#8": 2.526, "P#7": 2.526, "P#6": 2.526}, "principal_axes": [{"axis": "-0.57 -0.58 0.58", "force_constant_eV/Å²": 9.01, "own_wavenumber_cm⁻¹": 320, "quartiles_cm⁻¹": [210, 270, 370]}, {"axis": "-0.73 0.03 -0.69", "force_constant_eV/Å²": 6.78, "own_wavenumber_cm⁻¹": 277, "quartiles_cm⁻¹": [200, 260, 350]}, {"axis": "-0.38 0.81 0.44", "force_constant_eV/Å²": 6.75, "own_wavenumber_cm⁻¹": 277, "quartiles_cm⁻¹": [200, 260, 350]}]}], "bonds_by_method_with_64_sites_and_one_k_point_Å": {"mean from N#2 to Ga#4, Ga#5 and Ga#3": {"r²SCAN": 2.014, "HSE06": 2.005, "PBEsol": 2.008, "RPBE": 2.02}, "Mg#1–N#2": {"r²SCAN": 2.112, "HSE06": 2.115, "PBEsol": 2.112, "RPBE": 2.104}}, "host_crystal": {"primitive_cell_Å": ["2.7260 -2.7260 0.0000", "-2.7260 0.0000 -2.7260", "2.7260 2.7260 0.0000"], "supercell_matrices": {"64 sites": [[-2, -4, -2], [-2, 0, 2], [-2, 0, -2]]}}, "run_times": ["r²SCAN relaxation, force constants and local modes, in VASP, in the small cell, on a 2×2×2 k-mesh (64 atoms): 3,778 s on 32 vCPUs (AMD EPYC).", "r²SCAN relaxation and displacements, in VASP, in the small cell (64 atoms): 882 s on 16 vCPUs (AMD EPYC).", "HSE06 relaxation and displacements, in VASP, in the small cell (64 atoms): 2,122 s on 32 vCPUs (AMD EPYC).", "PBEsol relaxation and displacements, in VASP, in the small cell (64 atoms): 444 s on 16 vCPUs (Intel Xeon).", "RPBE relaxation and displacements, in VASP, in the small cell (64 atoms): 541 s on 16 vCPUs (AMD EPYC).", "r²SCAN single point at another spin, in VASP, in the small cell (64 atoms): 126 s on 16 vCPUs (Intel Xeon)."]}